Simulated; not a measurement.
{"property": "local vibrational modes of a defect", "host": "4H-SiC", "formula": "SiC", "defect": "B on a site of Si paired with Sc on a site of Si", "symbol": "B_Si–Sc_Si", "charge": "0", "space_group_of_the_host": "P6_3mc", "series": ["Local modes of B on a site of Si paired with another defect, in 4H-SiC", "Local modes of B_Si–Sc_Si in 4H-SiC, by charge", "Local modes of B_Si–Sc_Si(0) across hosts"], "method": "Every value is calculated by DFT, and not measured, in the plane-wave PAW program VASP 6.6.1, and is in the meta-GGA r²SCAN unless it's under another method's name. The cell has 96 sites, on the lattice of r²SCAN in our DFT code, with one mean-value k-point, a cutoff of 500 eV and the PAW files B_GW, C_GW_new, Sc_sv_GW and Si. Each run began with a rough one in PBEsol. The form and spin that it starts from were the lowest at this charge in HSE06, in a search of many sites, shapes and spins in our DFT code, on an earlier build, in which this charge is stable for some Fermi levels. That leaves out states whose carrier spreads into the host's bands. Such a search misses a lower form in about 4% of cases. r²SCAN relaxed that start, and moved the light atom (B#1) by ±0.02 Å along three axes. The other force constants began as the perfect supercell's in r²SCAN, with guessed springs for new bonds. Those that a local mode needs were then calculated, by further moves along it, until at least 95% of it lay along calculated moves. That analysis is by our own code. To compare methods, the screened hybrid HSE06 and the GGAs PBEsol and RPBE were each set to relax the defect in that cell, and to move it there along the highest of those modes, up to three (only the highest of a degenerate set), allowing for a small change in their shape. All keep that one lattice. Each method's own would change its values. There is no dispersion term, spin–orbit coupling, temperature or zero-point expansion of the lattice.", "lab_check": "For modes of heavier atoms, r²SCAN passed a check against 45 measured lines in semiconductors, with none in an oxide. It found no mode for one. Its harmonic values of the rest were 2.0% off on average and 9% at worst, and its changes between defects in one host were 8% off, with the right sign in 269 of the 270 that were over 3%. HSE06 was about 2% off, and PBEsol and RPBE 3 to 4% too low. Over both H and heavier atoms, 45 isotope shifts were 4.6% off. Most of the measured lines were read in abstracts, reviews and tables, and no mode in a gap of the host's bands was among them.", "known_error": "In 95 defects in oxides, nitrides and other crystals with wide gaps, a cell of about twice this size changed local modes by 0.5% on average and 2.6% at most, but for one that relaxed otherwise. A 2×2×2 k-mesh changed those of about 120 defects by 0.2% on average and 3% at most. Harder PAW files at 950 eV changed 115 defects' modes by 0.5% on average and 7% at most. Moving every atom changed three defects' by at most 0.2%. A mode near a band's edge can count as local in one cell and not in another, and one can be missed if it's weakly localised, above all in a gap, or if it lies mostly on a displaced neighbour. Under 1,000 cm⁻¹ HSE06's values, which come from its forces, are now and then rough. ", "definitions": "A local mode here lies outside the perfect crystal's phonon bands (over 1% above their top, or in a gap and 2.5% clear of them), and has at least 30% of its kinetic energy on the light atoms and their neighbours. The defect's other atoms may have modes of their own, which are given apart, and only where they were calculated and lie over 2% above the bands. The point group is that of the atoms within about 3 Å of the defect, to 0.05 Å. Modes that it makes degenerate are given as one, at their mean, since the cell's shape and its k-points can split them, and can lower the point group too. Wavenumbers are harmonic unless they're called anharmonic, and are for each element's commonest isotope. Whether a mode shows in infrared absorption or Raman scattering isn't calculated. A light atom's force constants and own wavenumbers are with every other atom held, along its three principal axes, and aren't lines of a spectrum. Its quartiles are those of the wavenumbers among which its kinetic energy along that axis is shared once all atoms move. Inside the host's bands these are rough, since they rest mostly on the perfect crystal's force constants, and are no sharp lines. A small v is a vacancy.", "structure_in_r²SCAN": {"shape": "One Sc lies 0.32 Å from a 4-fold site of Si, with 5 C at 2.11 to 2.88 Å. One B lies on a 4-fold site of Si, with 4 C at 1.61 to 1.84 Å. Those two atoms are 2.83 Å apart.", "point_group": "C1", "atoms_Å": {"B#1": "0.000 0.000 0.000", "C#2": "1.384 0.015 -0.826", "C#3": "-1.312 0.749 -0.710", "C#4": "0.122 -0.096 1.673", "C#5": "0.427 -1.583 -0.827", "Sc#6": "1.647 2.286 -0.312", "C#7": "1.694 2.538 1.833", "C#8": "3.319 -1.983 -0.773"}, "largest_force_left_eV/Å": 0.005}, "electrons_in_r²SCAN": {"net_spin_μB": 0, "least_gap_within_one_spin_at_the_k_point_eV": 2.11, "energies_of_other_net_spins_above_it_unrelaxed_eV": {"2 μB": 2.11}}, "top_of_the_host's_phonon_bands_in_r²SCAN": "956 cm⁻¹, from the force constants of a perfect cell of 160 sites. Those lack the long-range field of the longest longitudinal optical waves, which may lie higher, or in a gap. Without that field a gap among the optical bands can also close, and a mode in it then isn't listed.", "local_modes": [{"r²SCAN_wavenumber_cm⁻¹": 974, "degeneracy": 1, "lies": "2% above the host's phonon bands, but so near them that the longest longitudinal optical waves, which the cell lacks, may reach it", "motion": "It mainly stretches C#2–B#1.", "shares_of_its_kinetic_energy": {"B#1": 0.35, "C#2": 0.24, "C#8": 0.15, "C#4": 0.03, "C#3": 0.03}, "moves_for_a_longest_of_1": {"B#1": "-0.86 0.19 0.47", "C#2": "0.70 -0.13 -0.36", "C#3": "0.23 -0.07 -0.11", "C#4": "0.25 -0.07 -0.07", "C#5": "0.04 -0.11 -0.05", "C#7": "0.05 0.00 -0.03", "C#8": "-0.49 0.38 -0.09"}, "changes_of_bonds_with_those_moves": {"B#1–C#2": 1.76, "B#1–C#3": -0.73, "B#1–C#4": -0.45, "B#1–C#5": 0.7}, "direction_of_B#1's_move": "62° from the c axis", "isotopes_in_r²SCAN": [{"change": "¹⁰B in place of ¹¹B at B#1", "wavenumber_cm⁻¹": 994, "shift_cm⁻¹": 19.3}], "by_method_cm⁻¹": {"r²SCAN": 974, "HSE06": 987, "PBEsol": 967, "RPBE": 972}, "methods'_range_as_%_of_their_mean": 2.1}, {"r²SCAN_wavenumber_cm⁻¹": 680, "degeneracy": 1, "lies": "in the gap between the host's phonon bands, from 627 to 740 cm⁻¹", "motion": "It's mostly a motion of other atoms, with under a tenth of its kinetic energy on B#1.", "shares_of_its_kinetic_energy": {"C#2": 0.27, "C#7": 0.2, "C#3": 0.06, "C#5": 0.04, "C#4": 0.03, "B#1": 0.02}, "moves_for_a_longest_of_1": {"B#1": "-0.02 -0.10 0.27", "C#2": "-0.54 0.35 -0.77", "C#3": "-0.04 -0.19 0.41", "C#4": "0.22 -0.19 0.17", "C#5": "0.10 -0.17 -0.32", "Sc#6": "-0.04 -0.01 0.07", "C#7": "0.00 0.06 -0.86", "C#8": "-0.09 0.00 0.04"}, "changes_of_bonds_with_those_moves": {"B#1–C#5": 0.35}, "by_method_cm⁻¹": {"r²SCAN": 680, "HSE06": 688, "PBEsol": 670, "RPBE": 670}, "methods'_range_as_%_of_their_mean": 2.7}, {"r²SCAN_wavenumber_cm⁻¹": 670, "degeneracy": 1, "lies": "in the gap between the host's phonon bands, from 627 to 740 cm⁻¹", "motion": "It's mostly a motion of other atoms, with under a tenth of its kinetic energy on B#1.", "shares_of_its_kinetic_energy": {"C#5": 0.4, "C#2": 0.13, "C#3": 0.04, "C#4": 0.04, "B#1": 0.03}, "moves_for_a_longest_of_1": {"B#1": "-0.27 -0.13 0.00", "C#2": "-0.10 0.35 0.43", "C#3": "-0.03 -0.32 -0.09", "C#4": "-0.16 -0.15 -0.21", "C#5": "0.63 -0.55 -0.55", "C#7": "-0.01 -0.02 0.17", "C#8": "-0.03 -0.02 0.05"}, "changes_of_bonds_with_those_moves": {"B#1–C#3": -0.24, "B#1–C#4": -0.2, "B#1–C#5": 0.82}, "isotopes_in_r²SCAN": [{"change": "¹⁰B in place of ¹¹B at B#1", "wavenumber_cm⁻¹": 671, "shift_cm⁻¹": 1.1}, {"change": "¹³C in place of ¹²C at C#5", "wavenumber_cm⁻¹": 659, "shift_cm⁻¹": -10.8}], "by_method_cm⁻¹": {"r²SCAN": 670, "HSE06": 683, "PBEsol": 665, "RPBE": 664}, "methods'_range_as_%_of_their_mean": 2.9}], "light_atoms_in_r²SCAN": [{"atom": "B#1", "neighbours_Å": {"C#2": 1.612, "C#3": 1.669, "C#4": 1.68, "C#5": 1.836}, "principal_axes": [{"axis": "-0.86 0.10 0.50", "force_constant_eV/Å²": 25.0, "own_wavenumber_cm⁻¹": 787, "quartiles_cm⁻¹": [550, 880, 970]}, {"axis": "0.45 -0.29 0.84", "force_constant_eV/Å²": 20.3, "own_wavenumber_cm⁻¹": 708, "quartiles_cm⁻¹": [560, 740, 820]}, {"axis": "0.23 0.95 0.21", "force_constant_eV/Å²": 11.3, "own_wavenumber_cm⁻¹": 528, "quartiles_cm⁻¹": [450, 520, 550]}]}], "bonds_by_method_Å": {"mean from B#1 to C#2 and C#3": {"r²SCAN": 1.641, "HSE06": 1.648, "PBEsol": 1.643, "RPBE": 1.64}}, "host_crystal": {"primitive_cell_Å": ["3.0779 0.0000 0.0000", "-1.5390 2.6655 0.0000", "0.0000 0.0000 10.0772"], "supercell_matrices": {"96 sites": [[4, 2, 0], [-2, 2, 0], [1, 2, 1]]}}, "run_times": ["r²SCAN relaxation, force constants and local modes, in VASP, in the small cell (96 atoms): 4,668 s on 16 vCPUs (AMD EPYC).", "HSE06 relaxation and displacements, in VASP, in the small cell (96 atoms): 3,133 s on 32 vCPUs (AMD EPYC).", "PBEsol relaxation and displacements, in VASP, in the small cell (96 atoms): 353 s on 16 vCPUs (AMD EPYC).", "RPBE relaxation and displacements, in VASP, in the small cell (96 atoms): 446 s on 16 vCPUs (AMD EPYC).", "r²SCAN single point at another spin, in VASP, in the small cell (96 atoms): 140 s on 16 vCPUs (AMD EPYC)."]}